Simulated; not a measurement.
{"material": "P4/nmm LaOF(001) on Pnma SrSnO₃(010)", "family": "junctions of semiconductors and insulators", "design": {"substrate": "SrSnO3", "film": "LaOF", "fit": 1}, "method": "One abrupt interface between two stoichiometric slabs in vacuum, at 0 K, with the film strained to the substrate. Each crystal was relaxed beforehand in r²SCAN+rVV10 in VASP. The learned potential PET-MAD ranked its faces and endings, and with D3 chose the arrangement, and but for a ferromagnet set the film's thinning and inner displacements and each slab's far face, which DFT holds as they are. r²SCAN+rVV10 in our DFT code (PAW, 480 eV, dipole correction) relaxed up to 6 Å on each side of the interface, and the same atoms of each slab alone, for up to three pairs of endings. The values are those of the pair with the highest work of separation less what its two cuts cost in the potential. Band edges are those of the unstrained bulk crystals in HSE06, plus any spin–orbit shift from r²SCAN in VASP, lined up by the atoms' potentials in each slab's middle, and followed to the interface along any field there.", "check_against_measurements": {"summary": "The valence offsets were compared with published measurements on 103 pairs, whatever face was measured, and the conduction offsets on 40, many of them derived from measured gaps. They were 0.91 and 0.93 eV off (root mean square). Half of the valence offsets were within 0.38 eV, but 19 missed by over 1 eV, and the worst by 3.9 eV. Sorted afterwards, those with a face that is said to be made neutral by a partly filled plane, or with a warning of a field, did no better than predicting no change, and those with a gap of over 6 eV were about 1.2 eV off. The work and the dipole are unchecked. About a fifth of the library was added after this comparison: most of its magnets, ordered alloys and semimetals, every crystal of over 24 atoms, and those with Pr, Nd or a noble gas.", "properties": {"valence offset": {"bar": "missed, with a mean error in a change of 0.92 eV, against a bar of 0.35 and 1.76 for predicting no change", "least_change_taken_as_resolved": "0.95 eV"}, "conduction offset": {"bar": "missed, with a mean error in a change of 0.70 eV, against a bar of 0.35 and 1.42 for predicting no change", "least_change_taken_as_resolved": "0.95 eV"}}}, "warnings": ["Nothing tests whether the two crystals would react, or whether this interface could be grown. Other faces, endings or oxygen contents can give very different values."], "caution": "Some of these results are doubtful; see the notes after them.", "substrate": {"formula": "SrSnO3", "space_group": "Pnma", "lattice_lengths_A": [5.719, 8.081, 5.718], "face": "(010)", "cells_in_the_ending": 1, "outer_planes_before_relaxing": "Sn₂O₂, O₂ at 0.6 Å, Sr₂O₂ at 2.3 Å", "hse06_gap_eV": 3.57, "spin_orbit_coupling_included": true, "bare_ionisation_energy_eV": 7.12, "bare_electron_affinity_eV": 3.54}, "film": {"formula": "LaOF", "space_group": "P4/nmm", "lattice_lengths_A": [4.059, 4.059, 5.797], "face": "(001)", "cells_in_the_ending": 1, "outer_planes_before_relaxing": "F, La at 1.6 Å, O₂ at 2.9 Å", "hse06_gap_eV": 6.39, "spin_orbit_coupling_included": true, "bare_ionisation_energy_eV": 7.67, "bare_electron_affinity_eV": 1.28}, "fit": "2 cells of LaOF(001) on 1 of SrSnO₃(010), with [1-10] along [001], in 32.7 Å² and 98 atoms; the film is strained by −0.4% and −0.4% in the plane and +0.4% along its normal", "values": {"valence_offset_eV": 0.92, "conduction_offset_eV": 3.74, "work_of_separation_J_per_m2": 2.1, "shortest_distance_across_A": 2.02, "interface_dipole_eV": 1.47, "alignment": "staggered (type II), with the lower conduction edge in SrSnO₃ and the higher valence edge in LaOF"}, "standard_errors": {}, "definitions": {"valence_offset_eV": "The film's valence edge less the substrate's.", "conduction_offset_eV": "The film's conduction edge less the substrate's.", "work_of_separation_J_per_m2": "The energy to part the interface into two relaxed slabs, with the film still strained.", "shortest_distance_across_A": "The shortest distance between an atom of the substrate and one of the film.", "interface_dipole_eV": "How far joining raises the film's levels against the substrate's, from where a common vacuum level puts them."}, "search": ["the learned potential PET-MAD, with D3's dispersion, relaxed 32 placings of 2 pairs of endings, and has a work of separation of 2.21 J/m² for this one", "SrSnO₃ ends, before relaxing and in one cell of its face, in Sn₂O₂, O₂ at 0.6 Å, Sr₂O₂ at 2.3 Å", "LaOF ends, before relaxing and in one cell of its face, in F, La at 1.6 Å, O₂ at 2.9 Å"], "other_endings": ["in the same DFT with SrSnO₃ ending in Sr₂O₂, Sn₂O₂ at 1.9 Å, O₂ at 2.3 Å, which ranks 0.65 J/m² behind: valence offset +0.98 eV, conduction offset +3.80 eV, dipole +3.30 eV and work of separation 1.46 J/m²"], "bonding": "shortest distance across 2.02 Å (F–Sn, the film's atom first); contacts within 1.17 times their covalent radii and 0.7 Å of both atoms' shortest: F–Sn 6.1 per nm² at 2.02 Å, La–O 6.1 per nm² at 2.80 Å", "structure": {"cell_A": [[5.718, 0.0, 0.0], [0.0, 5.719, 0.0], [0.0, 0.0, 56.0]], "symbols": "Sr Sr O O O O Sn Sn O O Sr Sr O O O O Sn Sn O O Sr Sr O O O O Sn Sn O O Sr Sr O O O O Sn Sn O O Sr Sr O O O O Sn Sn O O F La O O La F F La O O La F F La O O La F F La O O La F F La O O La F F La O O La F F La O O La F F La O O La F", "substrate_atoms": 50, "positions_from_the_learned_potential_A": [[2.77, 5.52, 7.09], [0.09, 2.67, 7.09], [2.56, 2.95, 6.91], [0.3, 0.09, 6.91], [4.04, 1.17, 8.71], [4.54, 4.03, 8.71], [2.87, 2.85, 8.92], [5.71, 5.71, 8.92], [1.67, 4.52, 9.2], [1.19, 1.66, 9.2], [2.84, 0.16, 10.98], [0.02, 3.02, 10.98], [3.23, 2.78, 10.95], [5.35, 5.64, 10.95], [1.24, 1.62, 12.69], [1.62, 4.47, 12.69], [0.0, 0.0, 12.97], [2.86, 2.86, 12.97], [4.48, 4.1, 13.26], [4.1, 1.24, 13.26], [2.89, 5.57, 14.99], [5.69, 2.71, 14.99], [2.48, 2.93, 14.99], [0.38, 0.07, 14.99], [4.1, 1.24, 16.73], [4.48, 4.1, 16.73], [2.86, 2.86, 17.01], [0.0, 0.0, 17.01], [1.62, 4.47, 17.3], [1.24, 1.62, 17.3], [2.83, 0.15, 19.03], [0.03, 3.01, 19.03], [3.24, 2.79, 19.03], [5.34, 5.65, 19.03], [1.25, 1.62, 20.77], [1.61, 4.47, 20.77], [0.01, 0.0, 21.04], [2.85, 2.86, 21.04], [4.46, 4.13, 21.38], [4.12, 1.27, 21.38], [2.93, 5.56, 23.08], [5.65, 2.7, 23.07], [2.43, 2.94, 23.07], [0.43, 0.09, 23.07], [4.1, 1.24, 24.83], [4.48, 4.1, 24.83], [2.82, 2.85, 25.05], [0.04, 5.71, 25.05], [1.69, 4.54, 25.49], [1.17, 1.68, 25.5], [1.44, 4.25, 49.09], [2.86, 2.82, 47.73], [1.43, 4.25, 46.33], [1.43, 1.39, 46.57], [5.72, 2.81, 45.19], [1.43, 4.24, 43.52], [1.43, 1.39, 43.52], [2.86, 2.82, 41.88], [1.43, 4.24, 40.62], [1.43, 1.39, 40.61], [0.0, 2.81, 39.35], [1.43, 4.24, 37.71], [1.43, 1.39, 37.71], [2.86, 2.82, 36.06], [1.43, 4.24, 34.8], [1.43, 1.39, 34.8], [0.0, 2.81, 33.54], [1.43, 4.24, 31.89], [1.43, 1.39, 31.89], [2.87, 2.82, 30.19], [1.42, 4.23, 28.91], [1.45, 1.37, 28.91], [0.01, 2.81, 27.69], [5.4, 5.65, 27.05], [4.3, 1.39, 49.09], [0.0, 5.67, 47.73], [4.29, 1.39, 46.33], [4.29, 4.24, 46.57], [2.86, 5.67, 45.19], [4.29, 1.38, 43.52], [4.29, 4.25, 43.52], [0.0, 5.67, 41.88], [4.29, 1.38, 40.62], [4.29, 4.24, 40.61], [2.86, 5.67, 39.35], [4.29, 1.38, 37.71], [4.29, 4.25, 37.71], [0.0, 5.67, 36.06], [4.29, 1.38, 34.8], [4.29, 4.24, 34.8], [2.86, 5.67, 33.54], [4.29, 1.38, 31.89], [4.29, 4.25, 31.89], [5.71, 5.68, 30.19], [4.32, 1.42, 29.03], [4.26, 4.28, 29.04], [2.85, 5.67, 27.69], [3.18, 2.81, 27.05]], "relaxed_positions_A": [[2.77, 5.52, 7.09], [0.09, 2.67, 7.09], [2.56, 2.95, 6.91], [0.3, 0.09, 6.91], [4.04, 1.17, 8.71], [4.54, 4.03, 8.71], [2.87, 2.85, 8.92], [5.71, 5.71, 8.92], [1.67, 4.52, 9.2], [1.19, 1.66, 9.2], [2.84, 0.16, 10.98], [0.02, 3.02, 10.98], [3.23, 2.78, 10.95], [5.35, 5.64, 10.95], [1.24, 1.62, 12.69], [1.62, 4.47, 12.69], [0.0, 0.0, 12.97], [2.86, 2.86, 12.97], [4.48, 4.1, 13.26], [4.1, 1.24, 13.26], [2.89, 5.57, 14.99], [5.69, 2.71, 14.99], [2.48, 2.93, 14.99], [0.38, 0.07, 14.99], [4.1, 1.24, 16.73], [4.48, 4.1, 16.73], [2.86, 2.86, 17.01], [0.0, 0.0, 17.01], [1.62, 4.47, 17.3], [1.24, 1.62, 17.3], [2.83, 0.15, 19.03], [0.03, 3.01, 19.03], [3.24, 2.79, 19.03], [5.34, 5.65, 19.03], [1.25, 1.61, 20.74], [1.61, 4.47, 20.75], [0.01, 0.0, 21.05], [2.85, 2.86, 21.05], [4.46, 4.12, 21.35], [4.11, 1.26, 21.35], [2.93, 5.56, 23.1], [5.65, 2.7, 23.1], [2.43, 2.94, 23.05], [0.43, 0.08, 23.05], [4.12, 1.27, 24.8], [4.46, 4.13, 24.79], [2.82, 2.85, 25.04], [0.04, 5.71, 25.04], [1.69, 4.54, 25.46], [1.17, 1.68, 25.46], [1.44, 4.25, 49.1], [2.86, 2.81, 47.74], [1.43, 4.24, 46.34], [1.43, 1.38, 46.58], [5.72, 2.81, 45.2], [1.43, 4.24, 43.53], [1.43, 1.38, 43.53], [2.86, 2.81, 41.88], [1.43, 4.24, 40.62], [1.43, 1.38, 40.62], [0.0, 2.81, 39.36], [1.43, 4.24, 37.71], [1.43, 1.38, 37.71], [2.86, 2.81, 36.07], [1.43, 4.24, 34.81], [1.43, 1.38, 34.8], [0.0, 2.81, 33.54], [1.43, 4.24, 31.9], [1.43, 1.38, 31.9], [2.87, 2.81, 30.24], [1.42, 4.23, 28.94], [1.44, 1.37, 28.94], [0.01, 2.8, 27.74], [5.39, 5.66, 27.03], [4.3, 1.39, 49.1], [0.0, 5.67, 47.74], [4.29, 1.38, 46.34], [4.29, 4.24, 46.58], [2.86, 5.67, 45.2], [4.29, 1.38, 43.53], [4.29, 4.24, 43.53], [0.0, 5.67, 41.88], [4.29, 1.38, 40.62], [4.29, 4.24, 40.62], [2.86, 5.67, 39.36], [4.29, 1.38, 37.71], [4.29, 4.24, 37.71], [0.0, 5.67, 36.07], [4.29, 1.38, 34.81], [4.29, 4.24, 34.8], [2.86, 5.67, 33.54], [4.29, 1.38, 31.9], [4.29, 4.24, 31.9], [5.71, 5.67, 30.24], [4.31, 1.4, 29.04], [4.27, 4.26, 29.05], [2.85, 5.66, 27.74], [3.19, 2.81, 27.03]], "largest_force_eV_per_A": 0.074}, "notes_on_the_results": {"known_limit": "An outer plane is only partly filled on LaOF(001) (which keeps F of a plane of F₂). Such a face's bare levels may be far from a real surface's, and so may the line-up where the crystals hardly bond. The comparison with measurements didn't count these among its partly filled polar planes. Where a line on other endings gives only their values, their warnings weren't printed. Such an ending may have a field, charge in its bands, next to no gap or rearranged atoms, as about half of those in a test of junctions did.", "warnings": ["The interface has rearranged, moving an atom of F in LaOF by 2.5 Å. The work includes that, and another search could end elsewhere."]}, "run_times": ["structure search with the learned potential PET-MAD and D3 (98 atoms): 168 s on 16 vCPUs (AMD EPYC).", "r²SCAN+rVV10 potentials and edges of a bulk crystal in our DFT code, 2 runs (6 to 20 atoms): 4 to 15 s each on 16 vCPUs (AMD EPYC).", "HSE06 band edges of a bulk crystal in our DFT code (20 atoms): 12 s on 60 vCPUs (AMD EPYC).", "HSE06 band edges of a bulk crystal in our DFT code (6 atoms): 8 s on 16 vCPUs (AMD EPYC).", "r²SCAN+rVV10 relaxation of a slab in our DFT code, 5 runs (48 to 98 atoms): 40 to 472 s each on 16 vCPUs (AMD EPYC, Intel Xeon).", "r²SCAN+rVV10 single point of a slab in our DFT code, 5 runs (48 to 98 atoms): 21 to 90 s each on 16 vCPUs (AMD EPYC, Intel Xeon)."]}